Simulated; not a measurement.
{"formula": "GaNb4Te6Se2", "space_group": "Imm2", "property": "magnetic ground state among collinear orders", "method": {"name": "r²SCAN+rVV10", "program": "dft", "known_error": "On insulators without a U in our tests, it told rightly whether a magnet has a net moment or is an antiferromagnet in 124 of 135, missed measured ordered moments by 0.4 μB on average, and gave an order to 9 of 22 that really have none. Its competing phases and elements may have used any of our builds. Put on one zero, their energies agreed within 0.13 meV per atom in nine of ten, but about one magnetic run in fifty ended in another state."}, "notes": ["The moments are spins alone, and a site's is that within a sphere whose radius is about 0.4 of its atom's shortest bond.", "A label such as Nb1 counts that element's sites, in the structure's order.", "The values with spin–orbit coupling rest on a further run, with no atom moved and the spins started along c. All the others leave it out."], "caution": "Some of these results are doubtful; see the notes after them.", "structure": {"cell": {"a": 7.748, "b": 7.928, "c": 11.022}, "sites": [["Ga", "2a", 0, 0, 0], ["Nb", "4c", 0.1863, 0, 0.4145], ["Nb", "4d", 0, 0.2121, 0.6073], ["Te", "4c", 0.2646, 0, 0.1466], ["Te", "4c", 0.2678, 0, 0.6575], ["Te", "4d", 0, 0.2787, 0.8757], ["Se", "4d", 0, 0.2621, 0.3819]], "relaxed_in": "r²SCAN+rVV10", "starting_structure": "a guess, made by putting other elements into another crystal's structure, and relaxing or resizing it with learned potentials"}, "values": {"magnetic_order": "ferromagnetic", "kind_of_order_is_decided_in_this_method": true, "net_moment_μB_per_formula_unit": 1.0, "magnetisation_T": 0.034, "site_moments_μB": {"Nb1": 0.1, "Nb2": 0.24}, "with_spin_orbit": {"sizes_of_spin_moments_μB": {"Nb": {"from": 0.1, "to": 0.24}}, "net_spin_moment_μB_per_formula_unit": 0.99}, "without_it_on_the_same_k_points": {"sizes_of_spin_moments_μB": {"Nb": {"from": 0.1, "to": 0.24}}, "net_spin_moment_μB_per_formula_unit": 1.0}, "list_of_orders": [{"order": "parallel spins", "energy_meV_per_magnetic_atom": 0}, {"order": "spins opposed in none of the Nb2–Nb2 pairs at 4.56 Å and half at 6.76 Å", "energy_meV_per_magnetic_atom": 0.9}, {"order": "spins opposed in all of the Nb2–Nb2 pairs at 4.56 Å and half at 6.76 Å", "energy_meV_per_magnetic_atom": 1.0}, {"order": "spins opposed in none of the Nb2–Nb2 pairs at 4.56 Å and all at 6.76 Å", "energy_meV_per_magnetic_atom": 3.2}]}, "ground_state": {"method": "r²SCAN+rVV10", "program": "dft", "energy_above_hull_meV_per_atom": 0}, "notes_on_the_results": {"notes": ["By their coarse meshes of k-points, the list's energies can be several meV off.", "This is the lowest state found from nine collinear starts. The list's distances and energies, per magnetic atom, are from rougher runs with fewer k-points, on the structure relaxed from parallel spins. With the full k-points, and relaxed only where that promised a gain, the best other state lies 1.0 meV per magnetic atom higher. The list leaves out the state without moments, which lies at +57. The atoms that count as magnetic here are half of the Nb.", "In r²SCAN+rVV10, a gap as narrow as this crystal's is often half the real one, or less."]}}